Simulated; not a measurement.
{"series": "Interstitial N at the prismatic ⟨a⟩ edge dislocation in hcp elements", "what_changes": "the host", "about": "These values are gathered from the members' own records, and the series may have further members that aren't given here. A pair of members is compared in the methods that have both. The methods disagree on it if two put it in opposite orders, each by more than any stated margin, and it's otherwise too close to tell if one is within that margin. Signs are counted likewise. A percentage is null where the mean size is within the margin. Agreement between methods doesn't show that they're right.", "quantities": [{"quantity": "the binding energy at the best place found, in eV (positive for attraction)", "methods_and_checks": ["Plane-wave PAW DFT, on periodic arrays of dislocations 1 to 4 nm apart. PBEsol relaxed the structures, or RPBE those of Fe, Co and Ni, and the other methods are single points. This kind of calculation narrowly missed its check against measurements. r²SCAN gave 9 of 13 bindings within a factor of 1.5 (median error 18%), while H in Al, N in Fe, O in Ta and Ag in Al were 36 to 70% too weak. Differences between like cases had 13 of 16 signs right, but a median error of 53%, where 50% was allowed. That covers only the hosts Al, Fe, Ni, Cu, Ag, Ta and W."], "members": [{"member": "Ti", "PBEsol": 0.11, "RPBE": 0.09}, {"member": "Co", "note": "Its record lists doubts."}, {"member": "Zr", "PBEsol": 0.11, "r²SCAN": 0.11, "RPBE": 0.11}, {"member": "Ru"}]}]}